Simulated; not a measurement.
{"reaction": "ScCp2Cl + CH3CH2OH → Sc(CH3CH2O)Cp2 + HCl", "what": "Protolysis in the gas: the CH3CH2O of CH3CH2OH takes the place of Cl on Sc, and that leaves with its H.", "abbreviations": {"Cp": "cyclopentadienyl, C5H5"}, "about": "One reaction of two uncharged molecules in the gas. The first is a precursor for atomic layer or chemical vapour deposition, a fragment of one or the product of its earlier exchanges, and the other a co-reactant, etchant, by-product or radical that it may meet. Such reactions run where doses overlap, and are only analogues of those on a surface. The reaction was listed by rule, so the same pair may react faster in another way, and its molecules may never have been made. Each is taken as a monomer, though some, such as BH3 and many of Al's, dimerise. Formulas show which atoms are joined, and no multiple bonds.", "method": {"program": "PySCF 2.15.1, in Gaussian basis sets with density fitting. Elements beyond Kr have scalar-relativistic core potentials, and lighter ones no relativity.", "search": "The learned potential OrbMol-v2 searched each molecule's shapes, conformers and spins. It sought the path from random guesses with the bonds half made, and by drawing the free molecules together, and followed each saddle down on both sides. Isomers of one complex are taken to interconvert freely.", "structures": "The lowest few forms of each molecule and the lowest path's saddles were relaxed in ωB97X-D3(BJ), in def2-TZVP with def2-SVP on C and H. So were that path's intermediates, and the reactants' complex and the deepest one where the potential binds them by over 34 kJ/mol, in one whole spin. That functional also gave the harmonic vibrations (by finite differences), the dipoles, the Mayer bond orders and the Hirshfeld charges, whose free atoms are spherical, spin-restricted Hartree–Fock ones.", "energies": "Single points on those structures in def2-TZVPD, with no counterpoise correction. ωB97M-V is the main method, and each molecule has the spin that is lowest in it. Open shells are unrestricted, and so is a singlet saddle, pair's complex or molecule with a partly filled d shell, where ωB97X-D3(BJ) finds that lower. Those states were tested for stability only in that functional, from which the others start. The d⁰ molecules of Cr, Ru and Os were tested too, unless a doubt says otherwise, but are taken as open shells only where all four functionals prefer that by 8 kJ/mol or more, since exact exchange favours it. Other singlet molecules are restricted and untested. r²SCAN has no exact exchange, and usually puts barriers too low. Spin–orbit coupling is left out, but for the levels of free O, OH and halogen atoms, which are from separate first-order PBE0 runs in our DFT code.", "thermal_terms": "Ideal gases at 1 bar, of rigid rotors with unscaled harmonic vibrations, each in one conformer. The entropy of modes under about 100 cm⁻¹ is damped by Grimme's formula. All the methods share these terms.", "rates": "Transition-state theory from the free reactants over each saddle, with Eckart's tunnelling. That is in series with their meeting, as hard spheres 5 Å across, and with the products' parting, by detailed balance with such a meeting (or for a single product, with its falling apart at kT/h). They're forward rates, in the limit of high pressure, with any complex in a steady state. An error of 10 kJ/mol changes one eightfold at 300 °C. The shared entropies' error can be tenfold too, and isn't in the spread."}, "known_errors": ["Against measurements on small molecules, ωB97M-V missed three of our five marks. Its reaction enthalpies are off by 7 kJ/mol on average (8%) in 27 cases with no transition metal, which passed, and by 20 (24%) in 14 with one, which missed. Its 16 rates of abstraction are off threefold on average, which passed. Its 12 other rates are off twentyfold, and their changes between like cases by 106%, which missed. The worst are its only two of transition metals: Ti(NMe2)4 with NH3 is ten million times too slow, for no known reason, and Fe(CO)4 with H2, which changes spin, 20,000 times too fast. Its 20 activation energies are off by 7 kJ/mol (42%), which missed. In that order CCSD(T), which lacks that Ti case, is off by 6%, 16%, elevenfold, eightfold and 21%. Four more cases have no calculated rate. Nearly all the rates are of silanes and germanes, and none is of Mo, W, Ru, Rh or Ir, nor of an exchange between centres, a silylation, an addition to an oxo or a transfer of O.", "In 47 random cases with a rate, most of them small, a separate search from other random starts gave one over ten times higher in 1 (2%), by 300,000 times, and over ten times lower in 2.", "DFT refines only the potential's lowest saddle for a stage, unless that fails. "], "molecules": {"ScCp2Cl": {"spin": "singlet", "reacting_bonds": ["Sc–Cl 2.37 Å, order 1.00"], "charges_e": ["Sc +0.44"], "dipole_D": 3.62, "symmetry_number": 1}, "CH3CH2OH": {"spin": "singlet", "reacting_bonds": ["H–O 0.96 Å, order 0.98"], "dipole_D": 1.66, "symmetry_number": 1}, "Sc(CH3CH2O)Cp2": {"spin": "singlet", "reacting_bonds": ["Sc–O 1.90 Å, order 0.92"], "charges_e": ["Sc +0.49"], "dipole_D": 0.72, "symmetry_number": 1}, "HCl": {"spin": "singlet", "reacting_bonds": ["H–Cl 1.28 Å, order 0.99"], "dipole_D": 1.26, "symmetry_number": 1}}, "reaction_enthalpy_at_298_K_kJ_mol": {"ωB97M-V": 50.7, "PW6B95-D3(BJ)": 52.3, "PBE0-D3(BJ)": 54.9, "r²SCAN-D4": 47.2, "range": "7.7 kJ/mol, 15% of their mean size", "signs": "agree"}, "of_which_zero_point_kJ_mol": -12.8, "ωB97M-V_reaction_free_energy_at_1_bar_kJ_mol": {"100 °C": 63.5, "200 °C": 67.4, "300 °C": 71.2, "400 °C": 75.1}, "paths": [{"whole_spin": "singlet", "tries": 76, "path": "The lowest found. A lower one may exist.", "stages": [{"no_barrier": "On the potential the free products can fall together into the reactants' complex with no barrier. ωB97X-D3(BJ) single points at 24 places on that approach, from +6 to -159 kJ/mol over those molecules in their lowest spins, show none over 4 kJ/mol, though one between two of them wouldn't show, and that functional and basis tend to bind more than ωB97M-V does."}], "lowest_complexes_found": [{"what": "the reactants' complex", "enthalpy_over_the_free_reactants_at_298_K_kJ_mol": {"ωB97M-V": -84.4, "PW6B95-D3(BJ)": -83.2, "PBE0-D3(BJ)": -78.1, "r²SCAN-D4": -81.8, "range": "6.3 kJ/mol, 8% of their mean size", "signs": "agree"}, "entropy_at_298_K_J_mol_K": -186.1, "parting": ["Sc–Cl 2.44 Å, order 0.89", "H–O 0.97 Å, order 0.89"], "forming": ["Sc–O 2.28 Å, order 0.34", "H–Cl 2.34 Å, order 0.07"], "charge_on_the_first_reactants_atoms_e": -0.19}]}], "rates": {"no_saddle": "The methods enter only by the reaction's free energy, so their agreement says nothing of the rate's error.", "°C": [100, 200, 300, 400], "log10_rate_constant_cm3_per_molecule_and_s": {"ωB97M-V": [-18.3, -16.8, -15.8, -15.1], "PW6B95-D3(BJ)": [-18.5, -17.0, -15.9, -15.2], "PBE0-D3(BJ)": [-18.9, -17.3, -16.2, -15.4], "r²SCAN-D4": [-17.8, -16.4, -15.5, -14.8], "range": [1.1, 0.9, 0.7, 0.6]}, "ωB97M-V_log10_chance_per_collision": [-8.8, -7.4, -6.5, -5.8], "ωB97M-V_limited_at_300_°C_by": "the products' parting, so this is only a ceiling, and the need to line up can make the real rate far lower"}, "run_times": ["search over shapes, conformers and spins, with the learned potential OrbMol-v2, 3 runs (2 to 22 atoms): 10 to 123 s each on 4 vCPUs (AMD EPYC, Intel Xeon).", "ωB97X-D3(BJ) relaxations and vibrations, and single points in four functionals, in PySCF (22 atoms): 3,565 s on 8 vCPUs (AMD EPYC).", "ωB97X-D3(BJ) relaxations and vibrations, and single points in four functionals, in PySCF, 2 runs (2 to 9 atoms): 8 to 112 s each on 4 vCPUs (AMD EPYC, Intel Xeon).", "search over shapes, conformers and spins, with the learned potential OrbMol-v2 (29 atoms): 257 s on 16 vCPUs (AMD EPYC).", "ωB97X-D3(BJ) relaxations and vibrations, and single points in four functionals, in PySCF (29 atoms): 3,617 s on 16 vCPUs (AMD EPYC).", "search for a reaction's path, with the learned potential OrbMol-v2 (31 atoms): 1,109 s on 16 vCPUs (Intel Xeon).", "ωB97X-D3(BJ) single points along a path, in PySCF (31 atoms): 1,435 s on 16 vCPUs (AMD EPYC).", "ωB97X-D3(BJ) relaxation of a complex, its vibrations, and single points in four functionals, in PySCF (31 atoms): 7,193 s on 16 vCPUs (Intel Xeon)."]}